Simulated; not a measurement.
{"material": "P3₁21 GeO₂(10-11) on P4₂/mnm TiO₂(100)", "family": "junctions of semiconductors and insulators", "design": {"substrate": "TiO2", "film": "GeO2 P3_121", "fit": 1}, "method": "One abrupt interface between two stoichiometric slabs in vacuum, at 0 K, with the film strained to the substrate. Indices are on the axes of each space group's standard setting. Each crystal was relaxed beforehand in r²SCAN+rVV10 in VASP. The learned potential PET-MAD ranked its faces and endings, and with D3 chose the arrangement, and but for magnetic metals and some other magnets set the film's thinning and inner displacements and each slab's far face, which DFT holds as they are. r²SCAN+rVV10 in our DFT code (PAW, 480 eV, dipole correction) relaxed up to 6 Å on each side of the interface, and the same atoms of each slab alone, for up to three pairs of endings. The values are those of the pair with the highest work of separation less the cost of its two cuts, which is the potential's less what the bare slabs gain in DFT. That pair's bare film is then compared, by its shape, with a table, made once beforehand, of the substrates that this library's calculations relaxed for the same cut of its face. Here the most like of them lies clearly above the lowest in a cell that tiles this one, of those with no more paired anions. So the film is also started from that lowest slab, strained to fit, and relaxed and run in the same way as the search's. It ends 0.68 J/m² lower, so the work of separation, the film's bare levels and the dipole are that film's. The field that carries the film's band edges to the interface in the joined cell is still fitted with the search's own film. Band edges are those of the unstrained bulk crystals in HSE06, plus any spin–orbit shift, lined up by the atoms' potentials in each slab's middle, and followed to the interface along any field there. The spin–orbit shifts of GeO₂ are from r²SCAN in VASP.", "check_against_measurements": {"summary": "The valence offsets were compared with published measurements on 103 pairs, whatever face was measured, and the conduction offsets on 40, many of them derived from measured gaps. They were 0.91 and 0.93 eV off (root mean square). Half of the valence offsets were within 0.38 eV, but 19 missed by over 1 eV, and the worst by 3.9 eV. Sorted afterwards, those with a face that is said to be made neutral by a partly filled plane, or with a warning of a field, did no better than predicting no change, and those with a gap of over 6 eV were about 1.2 eV off. The work and the dipole are unchecked. About a fifth of the library was added after this comparison: most of its magnets, ordered alloys and semimetals, every crystal of over 24 atoms, and those with Pr, Nd or a noble gas.", "properties": {"valence offset": {"bar": "missed, with a mean error in a change of 0.92 eV, against a bar of 0.35 and 1.76 for predicting no change", "least_change_taken_as_resolved": "0.95 eV"}, "conduction offset": {"bar": "missed, with a mean error in a change of 0.70 eV, against a bar of 0.35 and 1.42 for predicting no change", "least_change_taken_as_resolved": "0.95 eV"}}}, "warnings": ["Nothing tests how far the two crystals would react in time, or whether this interface could be grown. Other faces, endings or oxygen contents can give very different values."], "caution": "Some of these results are doubtful; see the notes after them.", "substrate": {"formula": "TiO2", "space_group": "P4_2/mnm", "lattice_lengths_A": [4.587, 4.587, 2.957], "face": "(100)", "cells_in_the_ending": 1, "outer_planes_before_relaxing": "O, Ti at 0.9 Å, O at 1.8 Å, O at 2.3 Å", "on_the_relaxed_bare_face": "each element's outermost atom lies at a depth of 0.0 Å for O and 1.0 Å for Ti", "hse06_gap_eV": 3.37, "r2scan_rvv10_gap_without_spin_orbit_coupling_eV": 2.21, "spin_orbit_coupling_included": false, "bare_ionisation_energy_eV": 8.38, "bare_electron_affinity_eV": 5.0}, "film": {"formula": "GeO2", "space_group": "P3_121", "lattice_lengths_A": [4.927, 4.927, 5.651], "face": "(10-11)", "cells_in_the_ending": 1, "outer_planes_before_relaxing": "O, GeO at 0.9 Å, GeO₂ at 1.3 Å, GeO at 1.8 Å", "on_the_relaxed_bare_face": "each element's outermost atom lies at a depth of 0.0 Å for O and 1.1 Å for Ge", "note": "The lattice lengths are the unstrained crystal's, and the bare levels the strained film's.", "hse06_gap_eV": 5.43, "r2scan_rvv10_gap_without_spin_orbit_coupling_eV": 4.14, "spin_orbit_coupling_included": true, "bare_ionisation_energy_eV": 9.55, "bare_electron_affinity_eV": 4.11}, "fit": "2 cells of GeO₂(10-11) on 5 of TiO₂(100), with [11-2-3] along [012], in 67.8 Å² and 228 atoms; the film is strained by −0.1% and −2.7% in the plane and +0.8% along its normal", "values": {"valence_offset_eV": -1.35, "conduction_offset_eV": 0.71, "work_of_separation_J_per_m2": 1.16, "shortest_distance_across_A": 1.77, "interface_dipole_eV": -0.17, "alignment": "straddling (type I), with the lower conduction edge in TiO₂ and the higher valence edge in TiO₂"}, "standard_errors": {"valence_offset_eV": 0.05, "conduction_offset_eV": 0.05, "interface_dipole_eV": 0.05}, "definitions": {"valence_offset_eV": "The film's valence edge less the substrate's.", "conduction_offset_eV": "The film's conduction edge less the substrate's.", "work_of_separation_J_per_m2": "The energy to part the interface into two relaxed slabs, with the film still strained.", "shortest_distance_across_A": "The shortest distance between an atom of the substrate and one of the film.", "interface_dipole_eV": "How far joining raises the film's levels against the substrate's, from where a common vacuum level puts them.", "standard_errors": "Rough allowances for tied endings, a field in a slab, charge in r²SCAN's bands or a semimetal's gap on the k-mesh. They aren't statistical, and leave out the method's own error."}, "search": ["the learned potential PET-MAD, with D3's dispersion, relaxed 32 placings, and has a work of separation of 1.79 J/m² for this one, against its own bare slabs", "TiO₂ ends, before relaxing and in one cell of its face, in O, Ti at 0.9 Å, O at 1.8 Å, O at 2.3 Å", "GeO₂ ends, before relaxing and in one cell of its face, in O, GeO at 0.9 Å, GeO₂ at 1.3 Å, GeO at 1.8 Å", "GeO₂ is chiral, and the search may have laid it in either hand"], "other_endings": [], "bonding": "shortest distance across 1.77 Å (Ge–O, the film's atom first); contacts within 1.17 times their covalent radii and 0.7 Å of both atoms' shortest: Ge–O 2.9 per nm² at 1.77 Å, O–Ti 2.9 per nm² at 1.81–1.84 Å", "structure": {"cell_A": [[-5.915, 4.587, 0.0], [-2.957, -9.175, 0.0], [0.0, 0.0, 51.84]], "symbols": "O Ti O O Ti O O Ti O O Ti O O Ti O O Ti O O Ti O O Ti O O Ti O O Ti O O Ti O O Ti O O Ti O O Ti O O Ti O O Ti O O Ti O O Ti O O Ti O O Ti O O Ti O O Ti O O Ti O O Ti O O Ti O O Ti O O Ti O O Ti O O Ti O O Ti O O Ti O O Ti O O Ti O O Ti O O Ti O O Ti O O Ti O O Ti O O Ti O O Ti O O O Ge O Ge O Ge O O O O Ge O Ge O Ge O O O O Ge O Ge O Ge O O O O Ge O Ge O Ge O O O O Ge O Ge O Ge O O O O Ge O Ge O Ge O O O O Ge O Ge O Ge O O O O Ge O Ge O Ge O O O O Ge O Ge O Ge O O O O Ge O Ge O Ge O O O O Ge O Ge O Ge O O O O Ge O Ge O Ge O O", "substrate_atoms": 120, "positions_from_the_learned_potential_A": [[-5.92, -2.87, 6.52], [-4.44, -2.38, 7.5], [-5.91, -1.17, 8.28], [-4.44, -3.58, 8.87], [-5.92, -4.62, 9.74], [-4.44, -0.85, 10.64], [-5.91, -3.14, 11.15], [-4.44, -2.29, 12.06], [-5.91, -1.4, 12.95], [-4.44, -3.69, 13.45], [-5.91, -4.59, 14.35], [-4.44, -0.9, 15.25], [-5.91, -3.19, 15.74], [-4.44, -2.29, 16.64], [-5.91, -1.4, 17.54], [-4.44, -3.69, 18.04], [-5.91, -4.59, 18.94], [-4.43, -0.88, 19.84], [-5.9, -3.16, 20.37], [-4.52, -2.21, 21.32], [-5.94, -1.32, 22.14], [-4.45, -3.49, 22.76], [-5.97, -4.51, 23.83], [-4.36, -0.76, 24.36], [-5.92, 1.71, 6.52], [-4.44, 2.21, 7.5], [-5.91, 3.41, 8.28], [-4.44, 1.0, 8.87], [-5.92, -0.03, 9.74], [-7.39, -5.44, 10.64], [-5.91, 1.45, 11.15], [-4.44, 2.29, 12.06], [-5.91, 3.19, 12.95], [-4.44, 0.9, 13.45], [-5.91, 0.0, 14.35], [-7.39, -5.49, 15.25], [-5.91, 1.4, 15.74], [-4.44, 2.29, 16.64], [-5.91, 3.19, 17.54], [-4.44, 0.9, 18.04], [-5.91, 0.0, 18.94], [-7.39, -5.47, 19.82], [-5.9, 1.36, 20.34], [-4.33, 2.39, 21.27], [-5.95, 3.24, 22.01], [-4.4, 1.06, 22.74], [-5.8, 0.27, 23.85], [-7.53, -5.45, 24.27], [-2.96, -2.87, 6.52], [-1.48, -2.38, 7.5], [-2.95, -1.17, 8.28], [-1.48, -3.58, 8.87], [-2.97, -4.62, 9.74], [-1.48, -0.85, 10.64], [-2.96, -3.14, 11.15], [-1.48, -2.29, 12.06], [-2.96, -1.4, 12.95], [-1.48, -3.69, 13.45], [-2.96, -4.59, 14.35], [-1.48, -0.9, 15.25], [-2.96, -3.19, 15.74], [-1.48, -2.29, 16.64], [-2.96, -1.4, 17.54], [-1.48, -3.69, 18.04], [-2.96, -4.59, 18.94], [-1.49, -0.9, 19.8], [-2.98, -3.21, 20.38], [-1.46, -2.47, 21.15], [-2.91, -1.32, 22.12], [-1.45, -3.56, 22.74], [-3.07, -4.61, 23.36], [-1.35, -0.49, 24.61], [-2.96, 1.71, 6.52], [-4.44, -6.96, 7.5], [-5.91, -5.76, 8.28], [-1.48, 1.0, 8.87], [-2.97, -0.03, 9.74], [-4.44, -5.44, 10.64], [-2.96, 1.45, 11.15], [-4.44, -6.88, 12.06], [-5.91, -5.98, 12.95], [-1.48, 0.9, 13.45], [-2.96, 0.0, 14.35], [-4.44, -5.49, 15.25], [-2.96, 1.4, 15.74], [-4.44, -6.88, 16.64], [-5.91, -5.98, 17.54], [-1.48, 0.9, 18.04], [-2.96, 0.0, 18.94], [-4.44, -5.47, 19.81], [-2.96, 1.41, 20.35], [-4.44, -6.92, 21.23], [-5.91, -5.9, 22.08], [-1.5, 1.05, 22.69], [-2.99, -0.08, 23.4], [-4.42, -5.31, 24.39], [-2.96, -7.46, 6.52], [-7.4, -2.38, 7.5], [-2.95, -5.76, 8.28], [-7.39, -3.58, 8.87], [-5.92, 4.55, 9.74], [-7.39, -0.85, 10.64], [-2.96, -7.72, 11.15], [-7.39, -2.29, 12.06], [-2.96, -5.98, 12.95], [-7.39, -3.69, 13.45], [0.0, 0.0, 14.35], [-7.39, -0.9, 15.25], [-2.96, -7.78, 15.74], [-7.39, -2.29, 16.64], [-2.96, -5.98, 17.54], [-7.39, -3.69, 18.04], [0.0, 0.0, 18.94], [-7.4, -0.89, 19.82], [-2.96, -7.77, 20.36], [-7.34, -2.27, 21.23], [-2.96, -5.89, 22.09], [-7.41, -3.54, 22.67], [-5.83, 4.52, 23.25], [-1.69, -4.99, 24.76], [-6.21, -1.61, 45.32], [-1.56, -3.61, 44.58], [-4.99, -4.42, 43.19], [-3.97, -5.56, 43.98], [-6.55, -0.49, 44.16], [-4.27, -2.9, 43.49], [-2.52, -2.67, 43.55], [-6.68, -4.37, 43.13], [-7.42, -1.02, 42.64], [-2.15, -2.84, 41.82], [-4.72, -4.79, 41.24], [-6.71, -0.89, 41.07], [-5.48, -2.13, 40.73], [-3.7, -6.23, 40.6], [-5.98, 0.55, 40.41], [-5.78, -3.73, 40.16], [-2.2, -5.61, 40.02], [-2.97, -2.38, 39.23], [-5.36, -4.09, 38.51], [-6.38, -1.63, 37.71], [-2.45, -2.33, 37.56], [-1.22, -3.55, 37.25], [-5.44, -3.0, 37.16], [-3.2, -5.41, 37.07], [-7.41, -0.6, 36.75], [-3.88, -2.48, 36.58], [-6.13, -3.84, 35.79], [-7.03, -0.96, 35.08], [-2.14, -3.09, 34.28], [-5.6, -3.79, 34.13], [-4.38, -5.01, 33.81], [-7.12, 0.13, 33.72], [-4.88, -2.29, 33.64], [-3.18, -2.07, 33.32], [-7.03, -3.94, 33.15], [-1.89, -5.3, 32.36], [-2.8, -2.42, 31.65], [-5.27, -4.58, 30.72], [-7.24, -0.71, 30.7], [-6.02, -1.91, 30.34], [-4.34, -5.98, 30.24], [-6.54, 0.81, 30.22], [-6.32, -3.54, 29.79], [-2.75, -5.49, 29.72], [-3.61, -2.29, 29.05], [-6.05, -3.92, 28.1], [-6.74, -1.4, 27.28], [-2.94, -2.21, 27.45], [-1.65, -3.34, 27.13], [-5.89, -2.83, 26.74], [-3.64, -5.19, 27.0], [-1.98, -4.95, 26.51], [-4.22, -2.53, 26.35], [-6.39, -3.37, 25.19], [-4.73, 2.98, 45.32], [-3.04, -8.2, 44.58], [-3.51, 0.17, 43.19], [-2.49, -0.98, 43.98], [-8.03, -5.08, 44.16], [-2.79, 1.69, 43.49], [-4.0, -7.26, 43.55], [-5.2, 0.22, 43.13], [-5.94, 3.56, 42.64], [-3.63, -7.43, 41.82], [-3.24, -0.21, 41.24], [-5.23, 3.69, 41.07], [-4.0, 2.46, 40.73], [-2.22, -1.64, 40.6], [-7.46, -4.04, 40.41], [-4.3, 0.85, 40.16], [-0.72, -1.02, 40.02], [-4.45, -6.97, 39.23], [-3.88, 0.5, 38.51], [-4.9, 2.96, 37.71], [-3.92, -6.92, 37.56], [-2.7, -8.13, 37.25], [-3.97, 1.59, 37.16], [-1.72, -0.83, 37.07], [-5.94, 3.98, 36.75], [-5.36, -7.07, 36.58], [-4.65, 0.74, 35.79], [-5.55, 3.63, 35.08], [-3.62, -7.68, 34.28], [-4.12, 0.79, 34.13], [-2.9, -0.42, 33.81], [-8.6, -4.46, 33.72], [-3.4, 2.3, 33.64], [-4.66, -6.65, 33.32], [-5.56, 0.65, 33.15], [-0.41, -0.72, 32.36], [-4.27, -7.01, 31.65], [-3.79, 0.11, 30.68], [-5.78, 3.92, 30.7], [-4.56, 2.73, 30.28], [-2.88, -1.33, 30.3], [-8.01, -3.76, 30.21], [-4.88, 1.1, 29.75], [-1.29, -0.89, 29.74], [-5.01, -6.86, 28.87], [-4.69, 0.87, 28.03], [-5.47, 3.44, 27.08], [-4.54, -6.67, 27.19], [-3.37, -7.83, 26.58], [-4.69, 1.95, 26.65], [-2.36, -0.6, 27.15], [-0.87, -0.31, 26.31], [-3.02, 2.26, 26.21], [-5.58, 1.33, 25.28]], "relaxed_positions_A": [[-5.92, -2.87, 6.52], [-4.44, -2.38, 7.5], [-5.91, -1.17, 8.28], [-4.44, -3.58, 8.87], [-5.92, -4.62, 9.74], [-4.44, -0.85, 10.64], [-5.91, -3.14, 11.15], [-4.44, -2.29, 12.06], [-5.91, -1.4, 12.95], [-4.44, -3.69, 13.45], [-5.91, -4.59, 14.35], [-4.44, -0.9, 15.25], [-5.91, -3.19, 15.74], [-4.44, -2.29, 16.64], [-5.91, -1.4, 17.54], [-4.44, -3.69, 18.04], [-5.91, -4.59, 18.94], [-4.43, -0.88, 19.85], [-5.9, -3.16, 20.37], [-4.52, -2.21, 21.31], [-5.95, -1.32, 22.15], [-4.45, -3.49, 22.76], [-5.97, -4.52, 23.84], [-4.37, -0.78, 24.36], [-5.92, 1.71, 6.52], [-4.44, 2.21, 7.5], [-5.91, 3.41, 8.28], [-4.44, 1.0, 8.87], [-5.92, -0.03, 9.74], [-7.39, -5.44, 10.64], [-5.91, 1.45, 11.15], [-4.44, 2.29, 12.06], [-5.91, 3.19, 12.95], [-4.44, 0.9, 13.45], [-5.91, 0.0, 14.35], [-7.39, -5.49, 15.25], [-5.91, 1.4, 15.74], [-4.44, 2.29, 16.64], [-5.91, 3.19, 17.54], [-4.44, 0.9, 18.04], [-5.91, 0.0, 18.94], [-7.39, -5.47, 19.83], [-5.9, 1.36, 20.35], [-4.34, 2.38, 21.26], [-5.95, 3.24, 22.01], [-4.4, 1.06, 22.75], [-5.8, 0.25, 23.84], [-7.53, -5.46, 24.27], [-2.96, -2.87, 6.52], [-1.48, -2.38, 7.5], [-2.95, -1.17, 8.28], [-1.48, -3.58, 8.87], [-2.97, -4.62, 9.74], [-1.48, -0.85, 10.64], [-2.96, -3.14, 11.15], [-1.48, -2.29, 12.06], [-2.96, -1.4, 12.95], [-1.48, -3.69, 13.45], [-2.96, -4.59, 14.35], [-1.48, -0.9, 15.25], [-2.96, -3.19, 15.74], [-1.48, -2.29, 16.64], [-2.96, -1.4, 17.54], [-1.48, -3.69, 18.04], [-2.96, -4.59, 18.94], [-1.49, -0.91, 19.81], [-2.98, -3.21, 20.38], [-1.46, -2.46, 21.16], [-2.91, -1.32, 22.12], [-1.45, -3.56, 22.74], [-3.07, -4.6, 23.36], [-1.34, -0.5, 24.62], [-2.96, 1.71, 6.52], [-4.44, -6.96, 7.5], [-5.91, -5.76, 8.28], [-1.48, 1.0, 8.87], [-2.97, -0.03, 9.74], [-4.44, -5.44, 10.64], [-2.96, 1.45, 11.15], [-4.44, -6.88, 12.06], [-5.91, -5.98, 12.95], [-1.48, 0.9, 13.45], [-2.96, 0.0, 14.35], [-4.44, -5.49, 15.25], [-2.96, 1.4, 15.74], [-4.44, -6.88, 16.64], [-5.91, -5.98, 17.54], [-1.48, 0.9, 18.04], [-2.96, 0.0, 18.94], [-4.44, -5.47, 19.82], [-2.96, 1.4, 20.36], [-4.45, -6.9, 21.24], [-5.91, -5.91, 22.08], [-1.5, 1.04, 22.69], [-2.99, -0.08, 23.4], [-4.42, -5.31, 24.4], [-2.96, -7.46, 6.52], [-7.4, -2.38, 7.5], [-2.95, -5.76, 8.28], [-7.39, -3.58, 8.87], [-5.92, 4.55, 9.74], [-7.39, -0.85, 10.64], [-2.96, -7.72, 11.15], [-7.39, -2.29, 12.06], [-2.96, -5.98, 12.95], [-7.39, -3.69, 13.45], [0.0, 0.0, 14.35], [-7.39, -0.9, 15.25], [-2.96, -7.78, 15.74], [-7.39, -2.29, 16.64], [-2.96, -5.98, 17.54], [-7.39, -3.69, 18.04], [0.0, 0.0, 18.94], [-7.4, -0.89, 19.82], [-2.96, -7.77, 20.36], [-7.34, -2.26, 21.24], [-2.96, -5.89, 22.1], [-7.41, -3.55, 22.67], [-5.83, 4.52, 23.26], [-1.7, -5.0, 24.77], [-6.21, -1.6, 45.3], [-1.56, -3.61, 44.56], [-4.99, -4.41, 43.18], [-3.97, -5.56, 43.97], [-6.55, -0.48, 44.14], [-4.27, -2.89, 43.47], [-2.52, -2.66, 43.53], [-6.68, -4.36, 43.12], [-7.42, -1.02, 42.63], [-2.15, -2.83, 41.81], [-4.72, -4.79, 41.22], [-6.71, -0.89, 41.06], [-5.48, -2.12, 40.72], [-3.7, -6.22, 40.58], [-5.98, 0.55, 40.4], [-5.78, -3.73, 40.14], [-2.2, -5.6, 40.0], [-2.97, -2.38, 39.21], [-5.36, -4.08, 38.5], [-6.38, -1.62, 37.7], [-2.45, -2.33, 37.54], [-1.22, -3.54, 37.23], [-5.45, -2.99, 37.14], [-3.2, -5.41, 37.06], [-7.41, -0.6, 36.74], [-3.88, -2.47, 36.57], [-6.13, -3.84, 35.78], [-7.03, -0.95, 35.07], [-2.14, -3.08, 34.26], [-5.6, -3.79, 34.11], [-4.38, -5.0, 33.8], [-7.12, 0.14, 33.71], [-4.88, -2.28, 33.62], [-3.18, -2.06, 33.3], [-7.03, -3.93, 33.13], [-1.89, -5.3, 32.35], [-2.8, -2.41, 31.63], [-5.26, -4.57, 30.72], [-7.24, -0.7, 30.68], [-6.02, -1.9, 30.35], [-4.34, -5.97, 30.22], [-6.53, 0.82, 30.22], [-6.31, -3.53, 29.79], [-2.75, -5.48, 29.71], [-3.61, -2.29, 29.04], [-6.04, -3.92, 28.1], [-6.74, -1.39, 27.3], [-2.95, -2.21, 27.44], [-1.66, -3.35, 27.13], [-5.89, -2.82, 26.74], [-3.65, -5.19, 27.0], [-1.98, -4.96, 26.51], [-4.23, -2.52, 26.34], [-6.41, -3.36, 25.19], [-4.73, 2.99, 45.3], [-3.04, -8.2, 44.56], [-3.51, 0.18, 43.18], [-2.49, -0.97, 43.97], [-8.03, -5.07, 44.14], [-2.79, 1.7, 43.47], [-4.0, -7.25, 43.53], [-5.2, 0.23, 43.12], [-5.94, 3.57, 42.63], [-3.63, -7.42, 41.81], [-3.24, -0.2, 41.22], [-5.23, 3.7, 41.06], [-4.0, 2.47, 40.72], [-2.22, -1.63, 40.58], [-7.46, -4.03, 40.4], [-4.3, 0.86, 40.14], [-0.72, -1.01, 40.0], [-4.45, -6.96, 39.21], [-3.88, 0.51, 38.5], [-4.9, 2.97, 37.7], [-3.93, -6.91, 37.54], [-2.7, -8.13, 37.23], [-3.97, 1.6, 37.14], [-1.72, -0.82, 37.06], [-5.94, 3.99, 36.74], [-5.36, -7.06, 36.57], [-4.65, 0.75, 35.78], [-5.55, 3.63, 35.07], [-3.62, -7.67, 34.26], [-4.12, 0.8, 34.11], [-2.9, -0.41, 33.8], [-8.6, -4.45, 33.71], [-3.4, 2.31, 33.62], [-4.66, -6.65, 33.3], [-5.56, 0.65, 33.13], [-0.41, -0.71, 32.35], [-4.27, -7.0, 31.63], [-3.78, 0.12, 30.68], [-5.77, 3.93, 30.68], [-4.56, 2.73, 30.29], [-2.88, -1.32, 30.29], [-8.0, -3.75, 30.2], [-4.87, 1.11, 29.74], [-1.29, -0.88, 29.72], [-5.01, -6.86, 28.86], [-4.69, 0.86, 28.03], [-5.47, 3.44, 27.09], [-4.55, -6.67, 27.18], [-3.37, -7.83, 26.6], [-4.69, 1.94, 26.65], [-2.36, -0.6, 27.16], [-0.87, -0.32, 26.32], [-3.02, 2.25, 26.21], [-5.58, 1.32, 25.28]], "largest_force_eV_per_A": 0.06}, "notes_on_the_results": {"warnings": ["The slab of GeO₂ carries a field, by which its levels are put 0.36 eV higher at the interface than in its middle. The values are less sure for that.", "Alone, the slab of GeO₂ has states deep in its gap, as a face that isn't fully reconstructed does. Its bare levels, the dipole and the work may therefore be far from a real surface's, and so may the line-up where the crystals hardly bond.", "Alone, the slab of GeO₂ has rearranged, moving an atom of O by 2.1 Å. Its bare levels are that slab's, and the work is measured against it.", "The joined cell is the search's own, and wasn't started again from the lower bare film, so it may not be the lowest. A lower one would have a higher work, and could have another line-up and dipole.", "The comparison with measurements had each search's own bare slabs and joined cell, so it doesn't test a work that is found this way."]}, "run_times": ["structure search with the learned potential PET-MAD and D3 (228 atoms): 514 s on 16 vCPUs (AMD EPYC).", "r²SCAN+rVV10 potentials and edges of a bulk crystal in our DFT code, 2 runs (6 to 9 atoms): 4 s each on 16 vCPUs (AMD EPYC).", "HSE06 band edges of a bulk crystal in our DFT code, 2 runs (6 to 9 atoms): 6 to 9 s each on 16 vCPUs (AMD EPYC).", "r²SCAN+rVV10 relaxation of a slab in our DFT code, 3 runs (108 to 228 atoms): 64 to 213 s each on 16 vCPUs (AMD EPYC, Intel Xeon).", "r²SCAN+rVV10 single point of a slab in our DFT code (228 atoms): 244 s on 60 vCPUs (AMD EPYC).", "r²SCAN+rVV10 single point of a slab in our DFT code, 2 runs (108 to 120 atoms): 85 to 104 s each on 16 vCPUs (AMD EPYC).", "r²SCAN+rVV10 relaxation of the film that starts from the table's slab in our DFT code (108 atoms): 203 s on 16 vCPUs (Intel Xeon).", "r²SCAN+rVV10 single point of the film that starts from the table's slab in our DFT code (108 atoms): 146 s on 16 vCPUs (Intel Xeon).", "HSE06 band edges of TiO₂, at listed points and over the zone, in our DFT code (6 atoms): 10 s on 16 vCPUs (AMD EPYC).", "HSE06 band edges of GeO₂, at listed points and over the zone, in our DFT code (9 atoms): 12 s on 16 vCPUs (Intel Xeon)."]}